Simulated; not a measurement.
{"formula": "Ta4S9Cl8", "space_group": "I4mm", "property": "orbital make-up of the electronic states", "method": {"name": "r²SCAN+rVV10, with Löwdin's projections of the states", "program": "our DFT code", "known_error": "In our tests on 61 crystals, our DFT code and VASP agreed within 0.05 eV on a centre and 1 point on a share nine times in ten, but another choice of orbitals often changes a share by 10 to 60% of itself, and typically moves a centre by 0.1 eV, or by 0.3 for an early metal's d and 0.7 for a metal's p."}, "notes": ["Our DFT code projects the states on free atoms' orbitals, made orthogonal by Löwdin's method, and our own script averages over energy, so counts and shares are approximate.", "A shell's centre is the mean energy of the middle 80% of its filled states, over all its element's atoms, and its marks are the means around their 10% and 90% points. Its count includes its share of the bonds, so a formally empty shell has one too.", "Energies are from the valence-band top, and states are counted down to −17 eV. A shell may have gaps between its marks, so its centre is a mean and needn't be a level. Weight in a distant band can pull a mark far out, and the centre too.", "The shares of the highest filled and the lowest empty state are means over any states that are degenerate with them. Those within 0.3 eV can differ, since a flatter band nearby can outweigh that state.", "The rest of the states lies in shells that aren't named, such as most elements' outer s, or in no orbital, as between the atoms. Most metals' empty p shells aren't projected on, so their neighbours' counts and shares take in part of that weight.", "These states are calculated without spin–orbit coupling, which would split Ta 5d."], "caution": "The crystal's structure or ground state is in some doubt; see the notes after the results.", "structure": {"cell": {"a": 12.495, "c": 6.717}, "sites": [["Ta", "8d", 0.1878, 0, 0], ["S", "2a", 0, 0, 0.12], ["S", "8c", 0.1355, 0.1355, 0.7454], ["S", "8c", 0.2018, 0.2018, -0.0017], ["Cl", "8d", 0.2378, 0, 0.3343], ["Cl", "8d", 0.357, 0, 0.8572]], "relaxed_in": "r²SCAN+rVV10", "starting_structure": "a guess, made by putting other elements into another crystal's structure, and relaxing or resizing it with learned potentials"}, "values": {"filled_shells": {"Ta 5d": {"electrons_per_atom": 3.6, "centre_eV": null, "lower_mark_eV": null, "upper_mark_eV": -1.0}, "S 3p": {"electrons_per_atom": 4.2, "centre_eV": -4.04, "lower_mark_eV": null, "upper_mark_eV": -1.4}, "Cl 3p": {"electrons_per_atom": 5.3, "centre_eV": -3.05, "lower_mark_eV": -4.6, "upper_mark_eV": -1.7}}, "shares_within_0.3_eV_of_the_valence_band_top_percent": {"Ta 5d": 61, "S 3p": 18, "Cl 3p": 17, "the rest": 4}, "shares_within_0.3_eV_of_the_conduction_band_bottom_percent": {"Ta 5d": 66, "Cl 3p": 16, "S 3p": 12, "the rest": 5}, "shares_of_the_highest_filled_state_percent": {"Ta 5d": 58, "S 3p": 20, "Cl 3p": 18, "the rest": 4}, "shares_of_the_lowest_empty_state_percent": {"Ta 5d": 66, "Cl 3p": 15, "S 3p": 14, "the rest": 6}}, "ground_state": {"method": "r²SCAN+rVV10", "program": "our DFT code", "energy_above_hull_meV_per_atom": 21, "magnetic_order": "none"}, "notes_on_the_results": {"notes": ["Part of Ta 5d lies far down, among the s bands, which pull its lower mark down to −11.9 eV, and can pull its centre too, which comes out at −4.37 eV, so neither is given as a value.", "Part of S 3p lies far down, among the s bands, which pull its lower mark down to −7.2 eV, so that isn't given as a value.", "The remaining notes are on the crystal's structure and ground state.", "In our tests on crystals of molecules, so narrow a gap in r²SCAN+rVV10 was typically 25 to 40% narrower than HSE06's."]}, "run_times": {"this_property": ["Our DFT code, r²SCAN+rVV10 single point with density of states (21 atoms, 5×5×5 k-mesh, 10×10×10 k-mesh for the density of states): 48 s on 16 vCPUs (AMD EPYC)."]}}